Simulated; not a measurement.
{"property": "nucleation of a metal on a surface: a small cluster, flat against heaped", "metal": "Cu", "atoms": 3, "substrate": "graphene", "series": ["Cu clusters on graphene, by the number of atoms", "Clusters of 3 atoms on graphene, by the metal", "Clusters of 3 Cu atoms, by the substrate"], "slab": "It's one free-standing layer. Its cell has 50 atoms.", "method": "Plane-wave PAW DFT, with a dipole correction, a 4×4 k-mesh and 0.05 eV of Gaussian smearing, from which the energies are extrapolated to none. r²SCAN+rVV10 (cutoff 450 eV) chose the structures. PBEsol (420 eV) and rev-vdW-DF2 (420 eV) relaxed those again wherever they give a value, with no wider search. Each of these has its own lattice constant. In the DFT code each final energy had a search for lower electronic states with collinear spins, which doesn't try every magnetic order. There is no spin–orbit, zero-point or thermal term, and no vibrations were calculated. The free atom is in each method's lowest state, which needn't be the real atom's.", "search": "The learned potentials PET-MAD-S v1.6.0 and PET-OMat-S v1.0.0 (with D3) and a third one relaxed 386 random, grown and altered starts, and any that split or came within 4.3 Å of its periodic image was dropped. r²SCAN+rVV10 at 450 eV on a 2×2 k-mesh shifted off Γ began to relax 14 of their low structures, and went on with 6, of which 3 had the full settings. A potential also chose some of the relaxations' steps, but every structure here ends on DFT's own forces (at most 0.06 eV/Å, or 0.08 in the other relaxed methods).", "definitions": "A cluster is heaped if an atom sits on top of others, or stands over 1.2 Å above one and clearly further from the slab, so an upright one counts. Any other is called flat, and can be tilted, puckered or even three-dimensional. Either may be a saddle. One under which a bond of the slab has parted counts apart, as reacted. Reactions, alloying and defects weren't searched for. But for their difference, the energies are of the lower of flat and heaped, and a positive binding is a gain.", "known_errors": "This method missed our own marks against measurements. In r²SCAN+rVV10, dimers' binding on metals had a median error of 47% (0.09 eV; always guessing the measured median gives 34%), too strong in 6 of 14, with the right sign in 10 of 11 changes over 0.1 eV. Lone atoms' binding, nearly all on metals, had a median error of 26% (0.53 eV; always guessing the measured median gives 15%), too strong in 21 of 26, with the right sign in 48 of 62 changes over 0.1 eV. Whether the flat cluster of six is the lower gave the observed wetting in 50 of 59 pairs, and wrongly said 'wets' in 9 and 'does not wet' in 0, while guessing that metals alone are wetted gets 50. No nitride, silica or passivated face was among these. A search of twice the effort from another seed, on 25 random pairs of this sort, ended over 0.1 eV lower for 8 of 129 structures and as much higher for 1 (by at most 1.2 eV, or 11% of that one's binding against free atoms). It found 6 forms that the first hadn't, and missed 3. With a denser mesh (and a metal one layer thicker) or a wider sheet, the binding per atom of 12 clusters of four against free atoms moved by at most 0.09 eV (2%). Heaped less flat moved by at most 0.11 eV (10% of its mean size), but for one case whose new search missed the lowest heap, by 2.0 eV.", "energies_eV": {"heaped less flat, for the whole cluster (positive if flat is lower)": {"r²SCAN+rVV10": -0.55, "PBEsol": -0.58, "rev-vdW-DF2": -0.6}, "binding per atom, against lone adatoms": {"r²SCAN+rVV10": 1.24, "PBEsol": 1.33, "rev-vdW-DF2": 1.21}, "binding of the last atom, against a lone adatom": {"r²SCAN+rVV10": 1.64, "PBEsol": 1.73, "rev-vdW-DF2": 1.41}, "energy per atom over the bulk metal": {"r²SCAN+rVV10": 2.28, "PBEsol": 2.2, "rev-vdW-DF2": 1.99}, "binding per atom, against free atoms": {"r²SCAN+rVV10": 1.86, "PBEsol": 1.88, "rev-vdW-DF2": 1.61}}, "agreement_on_the_sign": {"heaped less flat, for the whole cluster (positive if flat is lower)": "all 3 methods agree", "binding per atom, against lone adatoms": "all 3 methods agree"}, "structures_in_r²SCAN+rVV10": {"surface_cell_ang": [[12.27, 0.0], [6.14, 10.63]], "flat": {"shape": "planar", "raised_atoms": 0, "distances_between_neighbours_ang": [2.34, 2.34, 2.34], "each_atom's_nearest_in_the_slab_ang": ["C 2.25, C 2.34", "C 2.24, C 2.34", "C 2.24, C 2.34"], "heights_over_the_clean_slab's_highest_atom_but_H_ang": [2.05, 2.05, 2.05], "largest_move_of_a_slab_atom_but_H_ang": 0.21, "bader_charge_e": 0.75, "atoms'_Hirshfeld_moments_muB": [0.0, 0.0, 0.0], "moment_of_the_cell_muB": 0.0, "work_function_eV": 3.18, "binding_within_the_cluster_lifted_off_and_frozen_eV": 3.91, "binding_of_that_frozen_cluster_to_the_slab_eV": 1.11, "distance_to_its_periodic_image_ang": 10.2, "atoms_from_its_middle_ang": ["Cu 0.79 -1.10 0.00", "Cu -1.35 -0.13 0.00", "Cu 0.56 1.23 0.00"], "nearest_slab_atoms_ang": ["C 0.00 1.43 -2.16", "C -1.23 -0.71 -2.16", "C 1.23 -0.70 -2.16", "C -2.46 0.01 -2.05", "C 1.23 -2.13 -2.05", "C 1.23 2.14 -2.05", "C 0.00 0.01 -2.27", "C 0.00 -2.84 -2.07", "C 2.47 1.42 -2.07", "C -2.46 1.43 -2.07", "C -1.23 -2.13 -2.12", "C -1.23 2.14 -2.12", "C 2.47 0.01 -2.12", "C -3.69 -0.71 -2.03", "C 2.47 -2.83 -2.03", "C 1.23 3.56 -2.03"]}, "heaped": {"shape": "planar", "raised_atoms": 1, "distances_between_neighbours_ang": [2.28, 2.28, 2.38], "each_atom's_nearest_in_the_slab_ang": ["C 4.05", "C 2.12, C 2.18", "C 2.12, C 2.17"], "heights_over_the_clean_slab's_highest_atom_but_H_ang": [4.01, 2.06, 2.06], "largest_move_of_a_slab_atom_but_H_ang": 0.07, "bader_charge_e": 0.59, "atoms'_Hirshfeld_moments_muB": [0.1, 0.1, 0.1], "moment_of_the_cell_muB": 0.2, "work_function_eV": 2.99, "binding_within_the_cluster_lifted_off_and_frozen_eV": 3.96, "binding_of_that_frozen_cluster_to_the_slab_eV": 1.61, "distance_to_its_periodic_image_ang": 9.9, "atoms_from_its_middle_ang": ["Cu 0.00 -0.02 1.30", "Cu -1.18 -0.12 -0.65", "Cu 1.18 0.14 -0.65"], "nearest_slab_atoms_ang": ["C -1.86 -0.31 -2.64", "C 1.84 0.41 -2.65", "C 0.61 -0.31 -2.69", "C -0.63 0.42 -2.69", "C -1.85 -1.73 -2.68", "C 1.84 1.84 -2.68", "C 3.08 -0.31 -2.67", "C -3.09 0.41 -2.67", "C 0.61 -1.73 -2.74", "C -0.62 1.84 -2.73", "C -0.62 -2.44 -2.73", "C 0.61 2.54 -2.73", "C 3.07 -1.73 -2.71", "C 1.84 -2.43 -2.74"]}}, "lone_adatom": {"binding_against_the_free_atom_eV": {"r²SCAN+rVV10": 0.62, "PBEsol": 0.55, "rev-vdW-DF2": 0.4}, "in_r²SCAN+rVV10": {"each_atom's_nearest_in_the_slab_ang": ["C 2.16, C 2.17"], "heights_over_the_clean_slab's_highest_atom_but_H_ang": [2.12], "largest_move_of_a_slab_atom_but_H_ang": 0.08, "bader_charge_e": 0.12, "atoms'_Hirshfeld_moments_muB": [0.8], "moment_of_the_cell_muB": 1.0, "work_function_eV": 4.33}}, "free_atom's_unpaired_electrons": {"r²SCAN+rVV10": 1.0, "PBEsol": 1.0, "rev-vdW-DF2": 1.0}, "bulk_metal_cohesive_energy_eV": {"r²SCAN+rVV10": 4.14, "PBEsol": 4.08, "rev-vdW-DF2": 3.6}, "clean_slab_in_r²SCAN+rVV10": {"work_function_eV": 4.27}, "other_runs": "Those of the lone adatom, the clean slab and the other references are in this pair's record of two atoms, and each smaller cluster's in its own.", "run_times": ["relaxations with a learned potential, and not DFT, 4 runs (53 atoms): 1 to 14 s each on one shared H100.", "search for a cluster's structures on the learned potential PET-MAD-S v1.6.0 (53 atoms): 305 s on 8 vCPUs (AMD EPYC).", "search for a cluster's structures on the learned potential PET-OMat-S v1.0.0 (53 atoms): 309 s on 8 vCPUs (AMD EPYC).", "r²SCAN+rVV10 points of a first look at a cluster, in the DFT code, 4 runs (53 atoms): 53 to 86 s each on 8 vCPUs (AMD EPYC).", "r²SCAN+rVV10 points of a first look at a cluster (first steps chosen on PET-MAD-S v1.6.0, corrected to them), in the DFT code, 3 runs (53 atoms): 88 to 106 s each on 8 vCPUs (AMD EPYC).", "r²SCAN+rVV10 points of a first look at a cluster (first steps chosen on PET-OMat-S v1.0.0, corrected to them), in the DFT code, 7 runs (53 atoms): 80 to 163 s each on 8 vCPUs (AMD EPYC).", "r²SCAN+rVV10 points that relax a cluster (first steps chosen on PET-MAD-S v1.6.0, corrected to them), in the DFT code, 2 runs (53 atoms): 35 to 110 s each on 8 vCPUs (AMD EPYC).", "r²SCAN+rVV10 points that relax a cluster, in the DFT code, 4 runs (53 atoms): 54 to 69 s each on 8 vCPUs (AMD EPYC).", "r²SCAN+rVV10 points that relax a cluster, with the search for lower states, in the DFT code (53 atoms): 263 s on 16 vCPUs (AMD EPYC).", "r²SCAN+rVV10 points that relax a cluster, with the search for lower states (first steps chosen on PET-MAD-S v1.6.0, corrected to them), in the DFT code, 2 runs (53 atoms): 321 to 326 s each on 16 vCPUs (AMD EPYC).", "PBEsol points that relax a cluster, with the search for lower states, in the DFT code (53 atoms): 123 s on 16 vCPUs (AMD EPYC).", "rev-vdW-DF2 points that relax a cluster, with the search for lower states, in the DFT code (53 atoms): 193 s on 16 vCPUs (AMD EPYC).", "r²SCAN+rVV10 single points of a cluster lifted off its slab, with the search for lower states, in the DFT code, 2 runs (3 atoms): 64 to 133 s each on 8 vCPUs (AMD EPYC).", "PBEsol points that relax a cluster, with the search for lower states (first steps chosen on PET-MAD-S v1.6.0, corrected to them), in the DFT code (53 atoms): 158 s on 16 vCPUs (AMD EPYC).", "rev-vdW-DF2 points that relax a cluster, with the search for lower states (first steps chosen on PET-MAD-S v1.6.0, corrected to them), in the DFT code (53 atoms): 180 s on 16 vCPUs (AMD EPYC)."]}